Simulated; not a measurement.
{"formula": "Pt3AlSi5", "space_group": "C2/c", "property": "Bader charges", "method": {"name": "r²SCAN, with Bader's analysis of the density", "program": "our DFT code", "known_error": "In our tests on over 100 crystals, our DFT code's and VASP's mean charges of an element differed by 0.01 e in the median, and by about 0.3 e at most, in perchlorates, where our DFT code's match a calculation with all the electrons."}, "notes": ["Sites are numbered by element in the order of the structure's list, and are given only where an element's atoms differ by 0.05 e or more.", "A Bader charge is not an oxidation state: in a salt it's usually smaller, and in an alloy it also counts how the atoms share the space.", "Our own script averages the atoms' charges, and gives any maximum of the density on a bond between two like atoms of a non-metal or metalloid to those atoms.", "Electrons between the atoms, as in an electride, count as an atom's unless the density has a maximum there.", "The values leave out spin–orbit coupling."], "values": {"mean_charges_e": {"Pt": -2.26, "Al": 2.18, "Si": 0.92}, "charges_of_unlike_sites_e": {"Pt1": -2.42, "Pt2": -2.18, "Si1": 0.85, "Si2": 0.96, "Si3": 0.91}, "mean_basin_volumes_Å3": {"Pt": 25.1, "Al": 5.5, "Si": 12.6}}, "structure": {"cell": {"a": 12.958, "b": 5.738, "c": 8.164, "beta": 108.77}, "sites": [["Pt", "4a", 0, 0, 0], ["Pt", "8f", 0.17, 0.4902, 0.3354], ["Al", "4e", 0, 0.7419, 0.25], ["Si", "4e", 0, 0.2466, 0.25], ["Si", "8f", 0.1637, 0.2541, 0.586], ["Si", "8f", 0.166, 0.2481, 0.0796]], "relaxed_in": "r²SCAN", "starting_structure": "a guess, made by putting other elements into another crystal's structure, and relaxing or resizing it with learned potentials"}, "ground_state": {"method": "r²SCAN", "program": "our DFT code", "energy_above_hull_meV_per_atom": 0, "magnetic_order": "none"}, "run_times": {"this_property": ["Our DFT code, r²SCAN single point with Bader charges (18 atoms, 288 k-points): 12 s on 16 vCPUs (AMD EPYC)."]}}